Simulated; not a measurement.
{"formula": "RaErAgTe3", "space_group": "Cmcm", "property": "band gap", "method": {"name": "HSE06, without phonons or spin–orbit coupling, but for the values that name the coupling", "program": "our DFT code", "known_error": "In our tests on 80 compounds of Cu or Ag, HSE06 missed the measured gap by 0.35 eV on average, and was usually too narrow."}, "notes": ["Real 4f levels can lie within the gap, and absorb light below it.", "Coordinates of k are in the reciprocal axes of the conventional cell.", "The remaining notes are on the crystal's structure and ground state.", "Nearly all the compounds of Ra from which the hull is built are copies of like elements' compounds, so a missing competing phase is likelier than usual.", "Er is calculated as trivalent, with its 4f electrons held in the core, so their moment and levels are left out. Its PAW file is pslibrary's, regenerated with an added f projector that was set by agreement with VASP.", "The ground state's values with spin–orbit coupling are our DFT code's without it, plus the changes that VASP finds in r²SCAN, since our DFT code can't add it with our PAW files that hold 4f electrons in the core."], "caution": "The crystal's structure or ground state is in some doubt; see the notes after the results.", "structure": {"cell": {"a": 4.52, "b": 15.19, "c": 11.413}, "sites": [["Ag", "4c", 0, 0.4658, 0.25], ["Ra", "4c", 0, 0.7539, 0.25], ["Er", "4a", 0, 0, 0], ["Te", "4c", 0, 0.074, 0.25], ["Te", "8f", 0, 0.3647, 0.0466]], "relaxed_in": "r²SCAN+rVV10", "starting_structure": "a guess, made by putting other elements into another crystal's structure, with its cell estimated from like compounds, by learned potentials and a fit to DFT's volumes"}, "values": {"band_gap_eV": 1.39, "gap_type": "indirect", "valence_top_at": "Γ", "conduction_bottom_at": "zone-boundary point k = (0, 1, 0)", "least_direct_gap_eV": 1.74, "least_direct_gap_at": "zone-boundary point k = (0, 1, 0)", "band_gap_with_spin_orbit_eV": 1.14, "least_direct_gap_with_spin_orbit_eV": 1.51}, "ground_state": {"method": "r²SCAN+rVV10", "program": "our DFT code", "energy_above_hull_meV_per_atom": 0, "band_gap_eV": 1.06, "band_gap_with_spin_orbit_eV": 0.8, "magnetic_order_without_4f_moments": "none"}, "notes_on_the_results": {"notes": ["The gap with spin–orbit coupling is HSE06's, less the 0.25 eV that the coupling takes from the gap in VASP's r²SCAN on this structure. That is only an estimate, and may be too wide, since VASP's band edges weren't searched for. The least direct gap with it is estimated in the same way. The coupling can't be added in our DFT code, since our PAW files with 4f electrons in the core are only scalar-relativistic.", "The remaining notes are on the crystal's structure and ground state.", "The ground state's band edges weren't searched for again with spin–orbit coupling, so its gap with that may be too wide."]}, "run_times": {"this_property": ["Our DFT code, HSE06 single point with band energies (12 atoms, 24 k-points, bands at 2 k-points): 2.8 min on 32 vCPUs (Intel Xeon)."]}}